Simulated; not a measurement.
{"formula": "As16Te3", "space_group": "R-3m", "property": "Bader charges", "method": {"name": "r²SCAN+rVV10, with Bader's analysis of the density", "program": "our DFT code", "known_error": "In our tests on over 100 crystals, our DFT code's and VASP's mean charges of an element differed by 0.01 e in the median, and by about 0.3 e at most, in perchlorates, where our DFT code's match a calculation with all the electrons."}, "notes": ["Sites are numbered by element in the order of the structure's list, and are given only where an element's atoms differ by 0.05 e or more.", "A Bader charge is not an oxidation state: in a salt it's usually smaller, and in an alloy it also counts how the atoms share the space.", "Our own script averages the atoms' charges, and gives any maximum of the density on a bond between two like atoms of a non-metal or metalloid to those atoms.", "Electrons between the atoms, as in an electride, count as an atom's unless the density has a maximum there.", "The values leave out spin–orbit coupling."], "values": {"mean_charges_e": {"As": 0.02, "Te": -0.1}, "charges_of_unlike_sites_e": {"As1": -0.03, "As2": 0.0, "As3": 0.0, "As4": 0.0, "As5": 0.01, "As6": 0.17, "As7": 0.0, "As8": 0.0, "Te1": -0.19, "Te2": -0.06}, "mean_basin_volumes_Å3": {"As": 22.1, "Te": 30.6}}, "structure": {"cell": {"a": 3.826, "c": 105.458}, "sites": [["As", "6c", 0, 0, 0.0619], ["As", "6c", 0, 0, 0.1067], ["As", "6c", 0, 0, 0.1607], ["As", "6c", 0, 0, 0.2055], ["As", "6c", 0, 0, 0.2594], ["As", "6c", 0, 0, 0.315], ["As", "6c", 0, 0, 0.4282], ["As", "6c", 0, 0, 0.473], ["Te", "3a", 0, 0, 0], ["Te", "6c", 0, 0, 0.3675]], "relaxed_in": "r²SCAN+rVV10", "starting_structure": "a guess, made by putting other elements into another crystal's structure, and relaxing or resizing it with learned potentials"}, "ground_state": {"method": "r²SCAN+rVV10", "program": "our DFT code", "energy_above_hull_meV_per_atom": 31, "magnetic_order": "none"}, "run_times": {"this_property": ["Our DFT code, r²SCAN+rVV10 single point with Bader charges (19 atoms, 256 k-points): 30 s on 16 vCPUs (AMD EPYC)."]}}